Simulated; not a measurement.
{"formula": "Ba3CaIrO6", "space_group": "R-3c", "property": "Bader charges", "method": {"name": "r²SCAN, with Bader's analysis of the density", "program": "our DFT code", "known_error": "In our tests on over 100 crystals, our DFT code's and VASP's mean charges of an element differed by 0.01 e in the median, and by about 0.3 e at most, in perchlorates, where our DFT code's match a calculation with all the electrons."}, "notes": ["A Bader charge is not an oxidation state: in a salt it's usually smaller, and in an alloy it also counts how the atoms share the space.", "Our own script averages the atoms' charges, and gives any maximum of the density on a bond between two like atoms of a non-metal or metalloid to those atoms.", "The values leave out spin–orbit coupling.", "The remaining notes are on the crystal's structure and ground state.", "The magnetic orders were compared without spin–orbit coupling, which is strong on Ir, and can change which is lowest.", "r²SCAN can choose the wrong magnetic order, or give one to a crystal that really has none."], "caution": "The crystal's structure or ground state is in some doubt; see the notes after the results.", "structure": {"cell": {"a": 10.253, "c": 11.741}, "sites": [["Ba", "18e", 0.3623, 0, 0.25], ["Ca", "6a", 0, 0, 0.25], ["Ir", "6b", 0, 0, 0], ["O", "36f", 0.0183, 0.168, 0.3939]], "relaxed_in": "r²SCAN", "starting_structure": "a guess, made by putting other elements into another crystal's structure, and relaxing or resizing it with learned potentials"}, "values": {"mean_charges_e": {"Ba": 1.53, "Ca": 1.51, "Ir": 1.59, "O": -1.28}, "mean_basin_volumes_Å3": {"Ba": 23.3, "Ca": 12.1, "Ir": 12.2, "O": 14.0}}, "ground_state": {"method": "r²SCAN", "program": "our DFT code", "energy_above_hull_meV_per_atom": 0, "magnetic_order": "ferromagnetic", "kind_of_order_is_decided_in_this_method": false}, "notes_on_the_results": {"notes": ["The remaining notes are on the crystal's structure and ground state.", "The magnetic order is undecided, since the lowest states are too close to rank with confidence.", "A distortion to a lower symmetry strains the crystal by up to 0.7% and shifts atoms by up to 0.04 Å, which is averaged out in the structure that is given.", "Without a U, the gap in r²SCAN of a compound with moments on an open d shell can be several times too narrow."]}, "run_times": {"this_property": ["Our DFT code, r²SCAN single point with Bader charges (22 atoms, 120 k-points, spin-polarised): 50 s on 16 vCPUs (AMD EPYC)."]}}